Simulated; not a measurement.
{"series": "Thermal ALD on θ-CuAl₂(001) with AlI3 and then H2", "what_changes": "the metal's precursor", "about": "These values are gathered from the members' own records, and the series may have further members that aren't given here. A pair of members is compared in the methods that have both. The methods disagree on it if two put it in opposite orders, each by more than any stated margin, and it's otherwise too close to tell if one is within that margin. Signs are counted likewise. A percentage is null where the mean size is within the margin. Agreement between methods doesn't show that they're right.", "quantities": [{"quantity": "the lowest temperature at which the precursor by itself goes on depositing its metal, or a carbide, nitride, oxide or phosphide of it, in K", "methods_and_checks": ["Our own mean-field simulations of thermal ALD on one face of the film, every 25 °C from 50 to 650 °C, with rate constants from plane-wave DFT: rev-vdW-DF2's structures and vibrations, and each functional's single points. Doses are 10 Pa of the precursor for 2 s and 100 Pa of each co-reactant for 10 s. optB88-vdW is close kin to rev-vdW-DF2, and RPBE has no dispersion, which can give a molecule a false barrier to landing. The model has only the film's own surface and buries free carbon only where a quantity says so, so it can miss the decomposition that ends a real window. It assumes that by-products never return, so that an uphill cycle can run, that a dose of Si or B limits itself, and that just one layer of a compound film can react in a cycle, and mixes freely. It also assumes that H and a co-reactant's own species don't crowd the precursor's, though in DFT's layers they do. Many windows rest on that, so a note gives rev-vdW-DF2's value with shared crowding where it differs. Each cycle has its own list of steps, whose choice can change a carbon-bearing precursor's growth hundreds of times, and decide whether there is any. A full layer can jam, since a step's products need their whole size in it, which can give a false lack of growth. Growth can be very sensitive to those sizes: making one residue 7% smaller cut one cycle's a hundredfold, and giving fragments that differ only in H their own sizes, in place of one, moved some onsets by over 200 K, in several functionals alike. Growth counts as the film's where it's near its composition, the precursor doesn't go on depositing with its residues, and no one foreign solid stays favoured, with over one atom a nm² of its foreign elements on the face, through all the doses (in unlimited growth, the precursor's) of the last cycle, or of most of the last ones where they swing. One usually is after some dose, so a real film may be impure. Growth doesn't count as self-limited where a longer dose of the precursor, or of a co-reactant with Al or Zn, was found to raise the deposit steeply, to several layers. All four functionals put every checked deposition from a halide, a carbonyl or RuO4 too far uphill, by about half of its enthalpy's mean size, so a lack of growth, or etching, may be false even where they agree. This model missed our pass mark against published processes (70% of each outcome right, and temperatures within 50 K, better than guessing their median and 75% in order). So did an earlier version, whose cases guided its changes. It ran at its own doses, on flat faces, and is fitted to no case, but wasn't built blind to any. Growth counted, self-limited or not, at any temperature that the paper tried, unless one foreign solid stayed favoured. The figures are rev-vdW-DF2's. Its new cases are too few for a pass. Of 6 processes that grew the metal, it grew it in 3, but all of those are just old cases with one more dose. In 6 that grew an oxide or a nitride, it grew no metal, but nothing else either. For 7 precursors, its temperatures of decomposition were a mean 219 K from the published ones (42% of the absolute temperature; +162 K with its sign), or 120 K (23%; +40 K) if their carbon can become graphite, against 85 K for guessing their median. Many of the published ones are only upper bounds, and one is disputed. On the old cases, which are no test of the changes, it grew the metal in 19 of the 24 that did (RPBE in 4, and rev-vdW-DF2 in 2 if every adsorbate crowds every other), and wrongly in 3 of the 11 that didn't. It was off by 78 K (16%; +58 K) in 18 lowest reported temperatures of growth, against 47 K for guessing, and by 267 K (50%; +255 K) in 8 of decomposition, or 126 K (24%; +37 K) with graphite, against 86 K. Temperatures outside 50 to 650 °C count as those ends, and without graphite 9 of the 15 precursors didn't decompose below 650 °C. Most of the processes that grew the metal burn the ligands of Ru, Rh or Ir, and none confirms the model's growth from a chloride, or of a silicide or an aluminide. The model also missed our pass mark on published processes for Co, Cu, Ni, Pt, W and four nitrides, with no silicide or aluminide among them. They were listed beforehand, but the model was then changed after runs on closely related cycles, and a few weren't calculated. In rev-vdW-DF2 it grew the metal in 13 of 15 that did (7 if every adsorbate crowds every other, and 4 in RPBE), though two of those were only a Cu precursor's own decomposition. The count stayed at 13 until more of nitrogen's steps were added, which made it 14, but that came after these results had been seen, so the gain is no test. It grew the metal in just 2 of 12 more that had been set aside as poorer tests. It grew a conducting nitride in 2 of 10 that did, and only from 450 °C. Of 28 that gave an oxide, another nitride or nothing, it wrongly grew the conductor in 11 (4 with that crowding), and nothing in 14. With O₂ or O₃ as the only co-reactant, all 12 processes of Co, Cu, Ni and W really gave oxides, but it gave the metal in 7. It was off by a mean 122 K (23% of the absolute temperature; +89 K with its sign) in 11 lowest reported temperatures of growth, most of all on the nitrides, against 79 K for guessing their median. In 11 temperatures of decomposition, many only bounds and none on Cu or Ni, it was off by 264 K (51%; +264 K), or 135 K (26%; +84 K) with graphite, against 66 K. Those figures count as 650 °C the 2 that didn't grow below that, and the 7 that didn't decompose (1 with graphite)."], "members": [{"member": "Cu(P(CH3)3)(acac)", "note": "No temperature can be given in rev-vdW-DF2, r²SCAN+rVV10, optB88-vdW and RPBE. As the precursor lands, a ligand already lets go of much of its hold on the metal, so its binding includes that, and its first barriers aren't those of the whole molecule. Whether a search finds such a form is partly chance, and can make similar precursors' binding differ by over 2 eV. The precursor's carbon has no sink in the model's main runs, so any that stays shuts the face, and limits the growth by assumption. A lack of deposition by the precursor alone, or a window's upper end, is therefore no sign that it's stable. In the other limit, if its carbon can also become graphite with no barrier, which may be too easy, the precursor alone still stops up to 650 °C in rev-vdW-DF2. Other residues, or fragments that don't reach bare C, can still shut the face, so that is no sign of stability either. Near or below the simulated amounts of Cu* and O*, DFT's layers rebuild the face or react, so their saturation is unsure, and a real face may go on reacting."}, {"member": "Cu(P(CH3)3)Cp", "note": "No temperature can be given in rev-vdW-DF2, r²SCAN+rVV10, optB88-vdW and RPBE. As the precursor lands, a ligand already lets go of much of its hold on the metal, so its binding includes that, and its first barriers aren't those of the whole molecule. Whether a search finds such a form is partly chance, and can make similar precursors' binding differ by over 2 eV. The precursor's carbon has no sink in the model's main runs, so any that stays shuts the face, and limits the growth by assumption. A lack of deposition by the precursor alone, or a window's upper end, is therefore no sign that it's stable. In the other limit, if its carbon can also become graphite with no barrier, which may be too easy, the precursor alone first goes on depositing at 325 °C in rev-vdW-DF2. Only bare C atoms and chains become graphite, so any other fragments can jam the face, and delay that by over 100 K. Near or below the simulated amounts of Cu*, DFT's layers rebuild the face or react, so their saturation is unsure, and a real face may go on reacting."}, {"member": "Cu(acac)2", "note": "No temperature can be given in rev-vdW-DF2, r²SCAN+rVV10, optB88-vdW and RPBE. As the precursor lands, a ligand already lets go of much of its hold on the metal, so its binding includes that, and its first barriers aren't those of the whole molecule. Whether a search finds such a form is partly chance, and can make similar precursors' binding differ by over 2 eV. The precursor's carbon has no sink in the model's main runs, so any that stays shuts the face, and limits the growth by assumption. A lack of deposition by the precursor alone, or a window's upper end, is therefore no sign that it's stable. In the other limit, if its carbon can also become graphite with no barrier, which may be too easy, the precursor alone still stops up to 650 °C in rev-vdW-DF2. Other residues, or fragments that don't reach bare C, can still shut the face, so that is no sign of stability either. Near or below the simulated amounts of Cu* and O*, DFT's layers rebuild the face or react, so their saturation is unsure, and a real face may go on reacting."}, {"member": "Cu(dmap)2", "note": "No temperature can be given in rev-vdW-DF2, r²SCAN+rVV10, optB88-vdW and RPBE. As the precursor lands, a ligand already lets go of much of its hold on the metal, so its binding includes that, and its first barriers aren't those of the whole molecule. Whether a search finds such a form is partly chance, and can make similar precursors' binding differ by over 2 eV. The precursor's carbon has no sink in the model's main runs, so any that stays shuts the face, and limits the growth by assumption. A lack of deposition by the precursor alone, or a window's upper end, is therefore no sign that it's stable. In the other limit, if its carbon can also become graphite with no barrier, which may be too easy, the precursor alone still stops up to 650 °C in rev-vdW-DF2. Other residues, or fragments that don't reach bare C, can still shut the face, so that is no sign of stability either. Near or below the simulated amounts of Cu*, dmap* and O*, DFT's layers rebuild the face or react, so their saturation is unsure, and a real face may go on reacting."}, {"member": "Cu(hfac)(cod)", "note": "No temperature can be given in rev-vdW-DF2, r²SCAN+rVV10, optB88-vdW and RPBE. As the precursor lands, a ligand already lets go of much of its hold on the metal, so its binding includes that, and its first barriers aren't those of the whole molecule. Whether a search finds such a form is partly chance, and can make similar precursors' binding differ by over 2 eV. The precursor's carbon has no sink in the model's main runs, so any that stays shuts the face, and limits the growth by assumption. A lack of deposition by the precursor alone, or a window's upper end, is therefore no sign that it's stable. In the other limit, if its carbon can also become graphite with no barrier, which may be too easy, the precursor alone still stops up to 650 °C in rev-vdW-DF2. Other residues, or fragments that don't reach bare C, can still shut the face, so that is no sign of stability either. Near or below the simulated amounts of Cu* and F*, DFT's layers rebuild the face or react, so their saturation is unsure, and a real face may go on reacting."}, {"member": "Cu(hfac)(vtms)", "note": "No temperature can be given in rev-vdW-DF2, r²SCAN+rVV10, optB88-vdW and RPBE. The precursor's carbon has no sink in the model's main runs, so any that stays shuts the face, and limits the growth by assumption. A lack of deposition by the precursor alone, or a window's upper end, is therefore no sign that it's stable. In the other limit, if its carbon can also become graphite with no barrier, which may be too easy, the precursor alone still stops up to 650 °C in rev-vdW-DF2. Other residues, or fragments that don't reach bare C, can still shut the face, so that is no sign of stability either. Near or below the simulated amounts of Cu* and F*, DFT's layers rebuild the face or react, so their saturation is unsure, and a real face may go on reacting."}, {"member": "Cu(hfac)2", "note": "No temperature can be given in rev-vdW-DF2, r²SCAN+rVV10, optB88-vdW and RPBE. As the precursor lands, a ligand already lets go of much of its hold on the metal, so its binding includes that, and its first barriers aren't those of the whole molecule. Whether a search finds such a form is partly chance, and can make similar precursors' binding differ by over 2 eV. The precursor's carbon has no sink in the model's main runs, so any that stays shuts the face, and limits the growth by assumption. A lack of deposition by the precursor alone, or a window's upper end, is therefore no sign that it's stable. In the other limit, if its carbon can also become graphite with no barrier, which may be too easy, the precursor alone still stops up to 650 °C in rev-vdW-DF2. Other residues, or fragments that don't reach bare C, can still shut the face, so that is no sign of stability either. Near or below the simulated amounts of Cu*, F* and O*, DFT's layers rebuild the face or react, so their saturation is unsure, and a real face may go on reacting."}, {"member": "[Cu(Me-amd)]2", "note": "No temperature can be given in RPBE. With shared crowding, none. Any metal from the precursor by itself grows at this compound face's rates, though it would soon cover the face, so such growth may be false. As the precursor lands, a ligand already lets go of much of its hold on the metal, so its binding includes that, and its first barriers aren't those of the whole molecule. Whether a search finds such a form is partly chance, and can make similar precursors' binding differ by over 2 eV. The precursor's carbon has no sink in the model's main runs, so any that stays shuts the face, and limits the growth by assumption. A lack of deposition by the precursor alone, or a window's upper end, is therefore no sign that it's stable. In the other limit, if its carbon can also become graphite with no barrier, which may be too easy, the precursor alone first goes on depositing at 625 °C in rev-vdW-DF2. Only bare C atoms and chains become graphite, so any other fragments can jam the face, and delay that by over 100 K. Near or below the simulated amounts of Cu* and N*, DFT's layers rebuild the face or react, so their saturation is unsure, and a real face may go on reacting.", "rev-vdW-DF2": 848.0, "r²SCAN+rVV10": 923.0, "optB88-vdW": 873.0}, {"member": "[Cu(iPr-amd)]2", "note": "No temperature can be given in rev-vdW-DF2, r²SCAN+rVV10, optB88-vdW and RPBE. As the precursor lands, a ligand already lets go of much of its hold on the metal, so its binding includes that, and its first barriers aren't those of the whole molecule. Whether a search finds such a form is partly chance, and can make similar precursors' binding differ by over 2 eV. The precursor's carbon has no sink in the model's main runs, so any that stays shuts the face, and limits the growth by assumption. A lack of deposition by the precursor alone, or a window's upper end, is therefore no sign that it's stable. In the other limit, if its carbon can also become graphite with no barrier, which may be too easy, the precursor alone still stops up to 650 °C in rev-vdW-DF2. Other residues, or fragments that don't reach bare C, can still shut the face, so that is no sign of stability either. Near or below the simulated amounts of Cu* and N*, DFT's layers rebuild the face or react, so their saturation is unsure, and a real face may go on reacting."}, {"member": "[CuCl]3", "note": "None up to 923 K in RPBE. For this halide the functionals may err downhill. rev-vdW-DF2's enthalpy of 1/4 [CuCl]4(g) → Cu(s) + 1/2 Cl2(g) at 25 °C is 0.72 eV, 28% under ωB97M-V's 1.00 (which uses the metal's measured sublimation), and optB88-vdW's is near it. So their growth, above all by the precursor alone, may be false or begin too cold. Any metal from the precursor by itself grows at this compound face's rates, though it would soon cover the face, so such growth may be false. In rev-vdW-DF2 CuCl's dose is over 10,000 times its vapour pressure at 50 °C, so it would probably just condense there. The model doesn't let it, so any growth there may be false. Near or below the simulated amounts of Cu* and Cl*, DFT's layers rebuild the face or react, so their saturation is unsure, and a real face may go on reacting.", "rev-vdW-DF2": 748.0, "r²SCAN+rVV10": 798.0, "optB88-vdW": 798.0}, {"member": "[CuI]3", "note": "For this halide the functionals may err downhill. rev-vdW-DF2's enthalpy of 1/4 [CuI]4(g) → Cu(s) + 1/2 I2(g) at 25 °C is 0.16 eV, 62% under ωB97M-V's 0.42 (which uses the metal's measured sublimation), and optB88-vdW's is near it. So their growth, above all by the precursor alone, may be false or begin too cold. Any metal from the precursor by itself grows at this compound face's rates, though it would soon cover the face, so such growth may be false. In rev-vdW-DF2 CuI's dose is over 10,000 times its vapour pressure at 50 to 175 °C, so it would probably just condense there. The model doesn't let it, so any growth there may be false. Near or below the simulated amounts of Cu* and I*, DFT's layers rebuild the face or react, so their saturation is unsure, and a real face may go on reacting.", "rev-vdW-DF2": 398.0, "r²SCAN+rVV10": 498.0, "optB88-vdW": 398.0, "RPBE": 498.0}], "agreement": {"margin": 25.0, "all methods but RPBE": {"on_each_member's_sign": {"agree": 3, "disagree": 0}, "on_each_pair's_order": {"agree": 3, "disagree": 0}}, "all methods": {"on_each_member's_sign": {"agree": 3, "disagree": 0}, "on_each_pair's_order": {"agree": 3, "disagree": 0}}, "r²SCAN+rVV10 against rev-vdW-DF2": {"on_each_member's_sign": {"agree": 3, "disagree": 0}, "on_each_pair's_order": {"agree": 3, "disagree": 0}, "mean_difference": 75.0, "mean_absolute_difference_as_percent_of_the_mean_size": 11.3, "mean_absolute_difference_in_changes_between_members_as_percent_of_their_mean_size": 11.1}, "optB88-vdW against rev-vdW-DF2": {"on_each_member's_sign": {"agree": 3, "disagree": 0}, "on_each_pair's_order": {"agree": 3, "disagree": 0}, "mean_difference": 25.0, "mean_absolute_difference_as_percent_of_the_mean_size": 3.8, "mean_absolute_difference_in_changes_between_members_as_percent_of_their_mean_size": 11.1}}}, {"quantity": "the lowest temperature at which one dose of the precursor by itself leaves a C atom a nm² in broken ligands, in K", "methods_and_checks": ["Our own mean-field simulations of thermal ALD on one face of the film, every 25 °C from 50 to 650 °C, with rate constants from plane-wave DFT: rev-vdW-DF2's structures and vibrations, and each functional's single points. Doses are 10 Pa of the precursor for 2 s and 100 Pa of each co-reactant for 10 s. optB88-vdW is close kin to rev-vdW-DF2, and RPBE has no dispersion, which can give a molecule a false barrier to landing. The model has only the film's own surface and buries free carbon only where a quantity says so, so it can miss the decomposition that ends a real window. It assumes that by-products never return, so that an uphill cycle can run, that a dose of Si or B limits itself, and that just one layer of a compound film can react in a cycle, and mixes freely. It also assumes that H and a co-reactant's own species don't crowd the precursor's, though in DFT's layers they do. Many windows rest on that, so a note gives rev-vdW-DF2's value with shared crowding where it differs. Each cycle has its own list of steps, whose choice can change a carbon-bearing precursor's growth hundreds of times, and decide whether there is any. A full layer can jam, since a step's products need their whole size in it, which can give a false lack of growth. Growth can be very sensitive to those sizes: making one residue 7% smaller cut one cycle's a hundredfold, and giving fragments that differ only in H their own sizes, in place of one, moved some onsets by over 200 K, in several functionals alike. Growth counts as the film's where it's near its composition, the precursor doesn't go on depositing with its residues, and no one foreign solid stays favoured, with over one atom a nm² of its foreign elements on the face, through all the doses (in unlimited growth, the precursor's) of the last cycle, or of most of the last ones where they swing. One usually is after some dose, so a real film may be impure. Growth doesn't count as self-limited where a longer dose of the precursor, or of a co-reactant with Al or Zn, was found to raise the deposit steeply, to several layers. All four functionals put every checked deposition from a halide, a carbonyl or RuO4 too far uphill, by about half of its enthalpy's mean size, so a lack of growth, or etching, may be false even where they agree. This model missed our pass mark against published processes (70% of each outcome right, and temperatures within 50 K, better than guessing their median and 75% in order). So did an earlier version, whose cases guided its changes. It ran at its own doses, on flat faces, and is fitted to no case, but wasn't built blind to any. Growth counted, self-limited or not, at any temperature that the paper tried, unless one foreign solid stayed favoured. The figures are rev-vdW-DF2's. Its new cases are too few for a pass. Of 6 processes that grew the metal, it grew it in 3, but all of those are just old cases with one more dose. In 6 that grew an oxide or a nitride, it grew no metal, but nothing else either. For 7 precursors, its temperatures of decomposition were a mean 219 K from the published ones (42% of the absolute temperature; +162 K with its sign), or 120 K (23%; +40 K) if their carbon can become graphite, against 85 K for guessing their median. Many of the published ones are only upper bounds, and one is disputed. On the old cases, which are no test of the changes, it grew the metal in 19 of the 24 that did (RPBE in 4, and rev-vdW-DF2 in 2 if every adsorbate crowds every other), and wrongly in 3 of the 11 that didn't. It was off by 78 K (16%; +58 K) in 18 lowest reported temperatures of growth, against 47 K for guessing, and by 267 K (50%; +255 K) in 8 of decomposition, or 126 K (24%; +37 K) with graphite, against 86 K. Temperatures outside 50 to 650 °C count as those ends, and without graphite 9 of the 15 precursors didn't decompose below 650 °C. Most of the processes that grew the metal burn the ligands of Ru, Rh or Ir, and none confirms the model's growth from a chloride, or of a silicide or an aluminide. The model also missed our pass mark on published processes for Co, Cu, Ni, Pt, W and four nitrides, with no silicide or aluminide among them. They were listed beforehand, but the model was then changed after runs on closely related cycles, and a few weren't calculated. In rev-vdW-DF2 it grew the metal in 13 of 15 that did (7 if every adsorbate crowds every other, and 4 in RPBE), though two of those were only a Cu precursor's own decomposition. The count stayed at 13 until more of nitrogen's steps were added, which made it 14, but that came after these results had been seen, so the gain is no test. It grew the metal in just 2 of 12 more that had been set aside as poorer tests. It grew a conducting nitride in 2 of 10 that did, and only from 450 °C. Of 28 that gave an oxide, another nitride or nothing, it wrongly grew the conductor in 11 (4 with that crowding), and nothing in 14. With O₂ or O₃ as the only co-reactant, all 12 processes of Co, Cu, Ni and W really gave oxides, but it gave the metal in 7. It was off by a mean 122 K (23% of the absolute temperature; +89 K with its sign) in 11 lowest reported temperatures of growth, most of all on the nitrides, against 79 K for guessing their median. In 11 temperatures of decomposition, many only bounds and none on Cu or Ni, it was off by 264 K (51%; +264 K), or 135 K (26%; +84 K) with graphite, against 66 K. Those figures count as 650 °C the 2 that didn't grow below that, and the 7 that didn't decompose (1 with graphite)."], "members": [{"member": "Cu(P(CH3)3)(acac)", "note": "Perhaps lower in rev-vdW-DF2, r²SCAN+rVV10, optB88-vdW and RPBE. As the precursor lands, a ligand already lets go of much of its hold on the metal, so its binding includes that, and its first barriers aren't those of the whole molecule. Whether a search finds such a form is partly chance, and can make similar precursors' binding differ by over 2 eV. The precursor's carbon has no sink in the model's main runs, so any that stays shuts the face, and limits the growth by assumption. A lack of deposition by the precursor alone, or a window's upper end, is therefore no sign that it's stable. In the other limit, if its carbon can also become graphite with no barrier, which may be too easy, the precursor alone still stops up to 650 °C in rev-vdW-DF2. Other residues, or fragments that don't reach bare C, can still shut the face, so that is no sign of stability either. Near or below the simulated amounts of Cu* and O*, DFT's layers rebuild the face or react, so their saturation is unsure, and a real face may go on reacting.", "rev-vdW-DF2": 323.0, "r²SCAN+rVV10": 323.0, "optB88-vdW": 323.0, "RPBE": 323.0}, {"member": "Cu(P(CH3)3)Cp", "note": "As the precursor lands, a ligand already lets go of much of its hold on the metal, so its binding includes that, and its first barriers aren't those of the whole molecule. Whether a search finds such a form is partly chance, and can make similar precursors' binding differ by over 2 eV. The precursor's carbon has no sink in the model's main runs, so any that stays shuts the face, and limits the growth by assumption. A lack of deposition by the precursor alone, or a window's upper end, is therefore no sign that it's stable. In the other limit, if its carbon can also become graphite with no barrier, which may be too easy, the precursor alone first goes on depositing at 325 °C in rev-vdW-DF2. Only bare C atoms and chains become graphite, so any other fragments can jam the face, and delay that by over 100 K. Near or below the simulated amounts of Cu*, DFT's layers rebuild the face or react, so their saturation is unsure, and a real face may go on reacting.", "rev-vdW-DF2": 448.0, "r²SCAN+rVV10": 398.0, "optB88-vdW": 448.0, "RPBE": 523.0}, {"member": "Cu(acac)2", "note": "Perhaps lower in rev-vdW-DF2, r²SCAN+rVV10, optB88-vdW and RPBE. As the precursor lands, a ligand already lets go of much of its hold on the metal, so its binding includes that, and its first barriers aren't those of the whole molecule. Whether a search finds such a form is partly chance, and can make similar precursors' binding differ by over 2 eV. The precursor's carbon has no sink in the model's main runs, so any that stays shuts the face, and limits the growth by assumption. A lack of deposition by the precursor alone, or a window's upper end, is therefore no sign that it's stable. In the other limit, if its carbon can also become graphite with no barrier, which may be too easy, the precursor alone still stops up to 650 °C in rev-vdW-DF2. Other residues, or fragments that don't reach bare C, can still shut the face, so that is no sign of stability either. Near or below the simulated amounts of Cu* and O*, DFT's layers rebuild the face or react, so their saturation is unsure, and a real face may go on reacting.", "rev-vdW-DF2": 323.0, "r²SCAN+rVV10": 323.0, "optB88-vdW": 323.0, "RPBE": 323.0}, {"member": "Cu(dmap)2", "note": "Perhaps lower in RPBE. With shared crowding, 398 K. As the precursor lands, a ligand already lets go of much of its hold on the metal, so its binding includes that, and its first barriers aren't those of the whole molecule. Whether a search finds such a form is partly chance, and can make similar precursors' binding differ by over 2 eV. The precursor's carbon has no sink in the model's main runs, so any that stays shuts the face, and limits the growth by assumption. A lack of deposition by the precursor alone, or a window's upper end, is therefore no sign that it's stable. In the other limit, if its carbon can also become graphite with no barrier, which may be too easy, the precursor alone still stops up to 650 °C in rev-vdW-DF2. Other residues, or fragments that don't reach bare C, can still shut the face, so that is no sign of stability either. Near or below the simulated amounts of Cu*, dmap* and O*, DFT's layers rebuild the face or react, so their saturation is unsure, and a real face may go on reacting.", "rev-vdW-DF2": 423.0, "r²SCAN+rVV10": 423.0, "optB88-vdW": 448.0, "RPBE": 323.0}, {"member": "Cu(hfac)(cod)", "note": "Perhaps lower in rev-vdW-DF2, r²SCAN+rVV10, optB88-vdW and RPBE. As the precursor lands, a ligand already lets go of much of its hold on the metal, so its binding includes that, and its first barriers aren't those of the whole molecule. Whether a search finds such a form is partly chance, and can make similar precursors' binding differ by over 2 eV. The precursor's carbon has no sink in the model's main runs, so any that stays shuts the face, and limits the growth by assumption. A lack of deposition by the precursor alone, or a window's upper end, is therefore no sign that it's stable. In the other limit, if its carbon can also become graphite with no barrier, which may be too easy, the precursor alone still stops up to 650 °C in rev-vdW-DF2. Other residues, or fragments that don't reach bare C, can still shut the face, so that is no sign of stability either. Near or below the simulated amounts of Cu* and F*, DFT's layers rebuild the face or react, so their saturation is unsure, and a real face may go on reacting.", "rev-vdW-DF2": 323.0, "r²SCAN+rVV10": 323.0, "optB88-vdW": 323.0, "RPBE": 323.0}, {"member": "Cu(hfac)(vtms)", "note": "Perhaps lower in rev-vdW-DF2, r²SCAN+rVV10, optB88-vdW and RPBE. The precursor's carbon has no sink in the model's main runs, so any that stays shuts the face, and limits the growth by assumption. A lack of deposition by the precursor alone, or a window's upper end, is therefore no sign that it's stable. In the other limit, if its carbon can also become graphite with no barrier, which may be too easy, the precursor alone still stops up to 650 °C in rev-vdW-DF2. Other residues, or fragments that don't reach bare C, can still shut the face, so that is no sign of stability either. Near or below the simulated amounts of Cu* and F*, DFT's layers rebuild the face or react, so their saturation is unsure, and a real face may go on reacting.", "rev-vdW-DF2": 323.0, "r²SCAN+rVV10": 323.0, "optB88-vdW": 323.0, "RPBE": 323.0}, {"member": "Cu(hfac)2", "note": "Perhaps lower in rev-vdW-DF2, r²SCAN+rVV10, optB88-vdW and RPBE. As the precursor lands, a ligand already lets go of much of its hold on the metal, so its binding includes that, and its first barriers aren't those of the whole molecule. Whether a search finds such a form is partly chance, and can make similar precursors' binding differ by over 2 eV. The precursor's carbon has no sink in the model's main runs, so any that stays shuts the face, and limits the growth by assumption. A lack of deposition by the precursor alone, or a window's upper end, is therefore no sign that it's stable. In the other limit, if its carbon can also become graphite with no barrier, which may be too easy, the precursor alone still stops up to 650 °C in rev-vdW-DF2. Other residues, or fragments that don't reach bare C, can still shut the face, so that is no sign of stability either. Near or below the simulated amounts of Cu*, F* and O*, DFT's layers rebuild the face or react, so their saturation is unsure, and a real face may go on reacting.", "rev-vdW-DF2": 323.0, "r²SCAN+rVV10": 323.0, "optB88-vdW": 323.0, "RPBE": 323.0}, {"member": "[Cu(Me-amd)]2", "note": "Perhaps lower in rev-vdW-DF2, r²SCAN+rVV10, optB88-vdW and RPBE. Any metal from the precursor by itself grows at this compound face's rates, though it would soon cover the face, so such growth may be false. As the precursor lands, a ligand already lets go of much of its hold on the metal, so its binding includes that, and its first barriers aren't those of the whole molecule. Whether a search finds such a form is partly chance, and can make similar precursors' binding differ by over 2 eV. The precursor's carbon has no sink in the model's main runs, so any that stays shuts the face, and limits the growth by assumption. A lack of deposition by the precursor alone, or a window's upper end, is therefore no sign that it's stable. In the other limit, if its carbon can also become graphite with no barrier, which may be too easy, the precursor alone first goes on depositing at 625 °C in rev-vdW-DF2. Only bare C atoms and chains become graphite, so any other fragments can jam the face, and delay that by over 100 K. Near or below the simulated amounts of Cu* and N*, DFT's layers rebuild the face or react, so their saturation is unsure, and a real face may go on reacting.", "rev-vdW-DF2": 323.0, "r²SCAN+rVV10": 323.0, "optB88-vdW": 323.0, "RPBE": 323.0}, {"member": "[Cu(iPr-amd)]2", "note": "Perhaps lower in rev-vdW-DF2, r²SCAN+rVV10, optB88-vdW and RPBE. As the precursor lands, a ligand already lets go of much of its hold on the metal, so its binding includes that, and its first barriers aren't those of the whole molecule. Whether a search finds such a form is partly chance, and can make similar precursors' binding differ by over 2 eV. The precursor's carbon has no sink in the model's main runs, so any that stays shuts the face, and limits the growth by assumption. A lack of deposition by the precursor alone, or a window's upper end, is therefore no sign that it's stable. In the other limit, if its carbon can also become graphite with no barrier, which may be too easy, the precursor alone still stops up to 650 °C in rev-vdW-DF2. Other residues, or fragments that don't reach bare C, can still shut the face, so that is no sign of stability either. Near or below the simulated amounts of Cu* and N*, DFT's layers rebuild the face or react, so their saturation is unsure, and a real face may go on reacting.", "rev-vdW-DF2": 323.0, "r²SCAN+rVV10": 323.0, "optB88-vdW": 323.0, "RPBE": 323.0}], "agreement": {"margin": 25.0, "all methods but RPBE": {"on_each_member's_sign": {"agree": 9, "disagree": 0}, "on_each_pair's_order": {"agree": 14, "disagree": 0, "too_close_to_tell": 22}}, "all methods": {"on_each_member's_sign": {"agree": 9, "disagree": 0}, "on_each_pair's_order": {"agree": 7, "disagree": 0, "too_close_to_tell": 29}}, "r²SCAN+rVV10 against rev-vdW-DF2": {"on_each_member's_sign": {"agree": 9, "disagree": 0}, "on_each_pair's_order": {"agree": 14, "disagree": 0, "too_close_to_tell": 22}, "mean_difference": -5.56, "mean_absolute_difference_as_percent_of_the_mean_size": 1.6, "mean_absolute_difference_in_changes_between_members_as_percent_of_their_mean_size": 25.0}, "optB88-vdW against rev-vdW-DF2": {"on_each_member's_sign": {"agree": 9, "disagree": 0}, "on_each_pair's_order": {"agree": 14, "disagree": 0, "too_close_to_tell": 22}, "mean_difference": 2.78, "mean_absolute_difference_as_percent_of_the_mean_size": 0.8, "mean_absolute_difference_in_changes_between_members_as_percent_of_their_mean_size": 12.5}, "RPBE against rev-vdW-DF2": {"on_each_member's_sign": {"agree": 9, "disagree": 0}, "on_each_pair's_order": {"agree": 7, "disagree": 0, "too_close_to_tell": 29}, "mean_difference": -2.78, "mean_absolute_difference_as_percent_of_the_mean_size": 5.6, "mean_absolute_difference_in_changes_between_members_as_percent_of_their_mean_size": 87.5}}}, {"quantity": "the lowest temperature at which the precursor by itself goes on depositing if its carbon can also become graphite with no barrier, in K", "methods_and_checks": ["Our own mean-field simulations of thermal ALD on one face of the film, every 25 °C from 50 to 650 °C, with rate constants from plane-wave DFT: rev-vdW-DF2's structures and vibrations, and each functional's single points. Doses are 10 Pa of the precursor for 2 s and 100 Pa of each co-reactant for 10 s. optB88-vdW is close kin to rev-vdW-DF2, and RPBE has no dispersion, which can give a molecule a false barrier to landing. The model has only the film's own surface and buries free carbon only where a quantity says so, so it can miss the decomposition that ends a real window. It assumes that by-products never return, so that an uphill cycle can run, that a dose of Si or B limits itself, and that just one layer of a compound film can react in a cycle, and mixes freely. It also assumes that H and a co-reactant's own species don't crowd the precursor's, though in DFT's layers they do. Many windows rest on that, so a note gives rev-vdW-DF2's value with shared crowding where it differs. Each cycle has its own list of steps, whose choice can change a carbon-bearing precursor's growth hundreds of times, and decide whether there is any. A full layer can jam, since a step's products need their whole size in it, which can give a false lack of growth. Growth can be very sensitive to those sizes: making one residue 7% smaller cut one cycle's a hundredfold, and giving fragments that differ only in H their own sizes, in place of one, moved some onsets by over 200 K, in several functionals alike. Growth counts as the film's where it's near its composition, the precursor doesn't go on depositing with its residues, and no one foreign solid stays favoured, with over one atom a nm² of its foreign elements on the face, through all the doses (in unlimited growth, the precursor's) of the last cycle, or of most of the last ones where they swing. One usually is after some dose, so a real film may be impure. Growth doesn't count as self-limited where a longer dose of the precursor, or of a co-reactant with Al or Zn, was found to raise the deposit steeply, to several layers. All four functionals put every checked deposition from a halide, a carbonyl or RuO4 too far uphill, by about half of its enthalpy's mean size, so a lack of growth, or etching, may be false even where they agree. This model missed our pass mark against published processes (70% of each outcome right, and temperatures within 50 K, better than guessing their median and 75% in order). So did an earlier version, whose cases guided its changes. It ran at its own doses, on flat faces, and is fitted to no case, but wasn't built blind to any. Growth counted, self-limited or not, at any temperature that the paper tried, unless one foreign solid stayed favoured. The figures are rev-vdW-DF2's. Its new cases are too few for a pass. Of 6 processes that grew the metal, it grew it in 3, but all of those are just old cases with one more dose. In 6 that grew an oxide or a nitride, it grew no metal, but nothing else either. For 7 precursors, its temperatures of decomposition were a mean 219 K from the published ones (42% of the absolute temperature; +162 K with its sign), or 120 K (23%; +40 K) if their carbon can become graphite, against 85 K for guessing their median. Many of the published ones are only upper bounds, and one is disputed. On the old cases, which are no test of the changes, it grew the metal in 19 of the 24 that did (RPBE in 4, and rev-vdW-DF2 in 2 if every adsorbate crowds every other), and wrongly in 3 of the 11 that didn't. It was off by 78 K (16%; +58 K) in 18 lowest reported temperatures of growth, against 47 K for guessing, and by 267 K (50%; +255 K) in 8 of decomposition, or 126 K (24%; +37 K) with graphite, against 86 K. Temperatures outside 50 to 650 °C count as those ends, and without graphite 9 of the 15 precursors didn't decompose below 650 °C. Most of the processes that grew the metal burn the ligands of Ru, Rh or Ir, and none confirms the model's growth from a chloride, or of a silicide or an aluminide. The model also missed our pass mark on published processes for Co, Cu, Ni, Pt, W and four nitrides, with no silicide or aluminide among them. They were listed beforehand, but the model was then changed after runs on closely related cycles, and a few weren't calculated. In rev-vdW-DF2 it grew the metal in 13 of 15 that did (7 if every adsorbate crowds every other, and 4 in RPBE), though two of those were only a Cu precursor's own decomposition. The count stayed at 13 until more of nitrogen's steps were added, which made it 14, but that came after these results had been seen, so the gain is no test. It grew the metal in just 2 of 12 more that had been set aside as poorer tests. It grew a conducting nitride in 2 of 10 that did, and only from 450 °C. Of 28 that gave an oxide, another nitride or nothing, it wrongly grew the conductor in 11 (4 with that crowding), and nothing in 14. With O₂ or O₃ as the only co-reactant, all 12 processes of Co, Cu, Ni and W really gave oxides, but it gave the metal in 7. It was off by a mean 122 K (23% of the absolute temperature; +89 K with its sign) in 11 lowest reported temperatures of growth, most of all on the nitrides, against 79 K for guessing their median. In 11 temperatures of decomposition, many only bounds and none on Cu or Ni, it was off by 264 K (51%; +264 K), or 135 K (26%; +84 K) with graphite, against 66 K. Those figures count as 650 °C the 2 that didn't grow below that, and the 7 that didn't decompose (1 with graphite)."], "members": [{"member": "Cu(P(CH3)3)(acac)", "note": "No temperature can be given in rev-vdW-DF2, r²SCAN+rVV10, optB88-vdW and RPBE. As the precursor lands, a ligand already lets go of much of its hold on the metal, so its binding includes that, and its first barriers aren't those of the whole molecule. Whether a search finds such a form is partly chance, and can make similar precursors' binding differ by over 2 eV. The precursor's carbon has no sink in the model's main runs, so any that stays shuts the face, and limits the growth by assumption. A lack of deposition by the precursor alone, or a window's upper end, is therefore no sign that it's stable. In the other limit, if its carbon can also become graphite with no barrier, which may be too easy, the precursor alone still stops up to 650 °C in rev-vdW-DF2. Other residues, or fragments that don't reach bare C, can still shut the face, so that is no sign of stability either. Near or below the simulated amounts of Cu* and O*, DFT's layers rebuild the face or react, so their saturation is unsure, and a real face may go on reacting."}, {"member": "Cu(P(CH3)3)Cp", "note": "With shared crowding, 573 K. As the precursor lands, a ligand already lets go of much of its hold on the metal, so its binding includes that, and its first barriers aren't those of the whole molecule. Whether a search finds such a form is partly chance, and can make similar precursors' binding differ by over 2 eV. The precursor's carbon has no sink in the model's main runs, so any that stays shuts the face, and limits the growth by assumption. A lack of deposition by the precursor alone, or a window's upper end, is therefore no sign that it's stable. In the other limit, if its carbon can also become graphite with no barrier, which may be too easy, the precursor alone first goes on depositing at 325 °C in rev-vdW-DF2. Only bare C atoms and chains become graphite, so any other fragments can jam the face, and delay that by over 100 K. Near or below the simulated amounts of Cu*, DFT's layers rebuild the face or react, so their saturation is unsure, and a real face may go on reacting.", "rev-vdW-DF2": 598.0, "r²SCAN+rVV10": 623.0, "optB88-vdW": 598.0, "RPBE": 673.0}, {"member": "Cu(acac)2", "note": "No temperature can be given in rev-vdW-DF2, r²SCAN+rVV10, optB88-vdW and RPBE. As the precursor lands, a ligand already lets go of much of its hold on the metal, so its binding includes that, and its first barriers aren't those of the whole molecule. Whether a search finds such a form is partly chance, and can make similar precursors' binding differ by over 2 eV. The precursor's carbon has no sink in the model's main runs, so any that stays shuts the face, and limits the growth by assumption. A lack of deposition by the precursor alone, or a window's upper end, is therefore no sign that it's stable. In the other limit, if its carbon can also become graphite with no barrier, which may be too easy, the precursor alone still stops up to 650 °C in rev-vdW-DF2. Other residues, or fragments that don't reach bare C, can still shut the face, so that is no sign of stability either. Near or below the simulated amounts of Cu* and O*, DFT's layers rebuild the face or react, so their saturation is unsure, and a real face may go on reacting."}, {"member": "Cu(dmap)2", "note": "No temperature can be given in rev-vdW-DF2, r²SCAN+rVV10, optB88-vdW and RPBE. As the precursor lands, a ligand already lets go of much of its hold on the metal, so its binding includes that, and its first barriers aren't those of the whole molecule. Whether a search finds such a form is partly chance, and can make similar precursors' binding differ by over 2 eV. The precursor's carbon has no sink in the model's main runs, so any that stays shuts the face, and limits the growth by assumption. A lack of deposition by the precursor alone, or a window's upper end, is therefore no sign that it's stable. In the other limit, if its carbon can also become graphite with no barrier, which may be too easy, the precursor alone still stops up to 650 °C in rev-vdW-DF2. Other residues, or fragments that don't reach bare C, can still shut the face, so that is no sign of stability either. Near or below the simulated amounts of Cu*, dmap* and O*, DFT's layers rebuild the face or react, so their saturation is unsure, and a real face may go on reacting."}, {"member": "Cu(hfac)(cod)", "note": "No temperature can be given in rev-vdW-DF2, r²SCAN+rVV10, optB88-vdW and RPBE. As the precursor lands, a ligand already lets go of much of its hold on the metal, so its binding includes that, and its first barriers aren't those of the whole molecule. Whether a search finds such a form is partly chance, and can make similar precursors' binding differ by over 2 eV. The precursor's carbon has no sink in the model's main runs, so any that stays shuts the face, and limits the growth by assumption. A lack of deposition by the precursor alone, or a window's upper end, is therefore no sign that it's stable. In the other limit, if its carbon can also become graphite with no barrier, which may be too easy, the precursor alone still stops up to 650 °C in rev-vdW-DF2. Other residues, or fragments that don't reach bare C, can still shut the face, so that is no sign of stability either. Near or below the simulated amounts of Cu* and F*, DFT's layers rebuild the face or react, so their saturation is unsure, and a real face may go on reacting."}, {"member": "Cu(hfac)(vtms)", "note": "No temperature can be given in rev-vdW-DF2, r²SCAN+rVV10, optB88-vdW and RPBE. The precursor's carbon has no sink in the model's main runs, so any that stays shuts the face, and limits the growth by assumption. A lack of deposition by the precursor alone, or a window's upper end, is therefore no sign that it's stable. In the other limit, if its carbon can also become graphite with no barrier, which may be too easy, the precursor alone still stops up to 650 °C in rev-vdW-DF2. Other residues, or fragments that don't reach bare C, can still shut the face, so that is no sign of stability either. Near or below the simulated amounts of Cu* and F*, DFT's layers rebuild the face or react, so their saturation is unsure, and a real face may go on reacting."}, {"member": "Cu(hfac)2", "note": "No temperature can be given in rev-vdW-DF2, r²SCAN+rVV10, optB88-vdW and RPBE. As the precursor lands, a ligand already lets go of much of its hold on the metal, so its binding includes that, and its first barriers aren't those of the whole molecule. Whether a search finds such a form is partly chance, and can make similar precursors' binding differ by over 2 eV. The precursor's carbon has no sink in the model's main runs, so any that stays shuts the face, and limits the growth by assumption. A lack of deposition by the precursor alone, or a window's upper end, is therefore no sign that it's stable. In the other limit, if its carbon can also become graphite with no barrier, which may be too easy, the precursor alone still stops up to 650 °C in rev-vdW-DF2. Other residues, or fragments that don't reach bare C, can still shut the face, so that is no sign of stability either. Near or below the simulated amounts of Cu*, F* and O*, DFT's layers rebuild the face or react, so their saturation is unsure, and a real face may go on reacting."}, {"member": "[Cu(Me-amd)]2", "note": "No temperature can be given in r²SCAN+rVV10, optB88-vdW and RPBE. With shared crowding, none. Any metal from the precursor by itself grows at this compound face's rates, though it would soon cover the face, so such growth may be false. As the precursor lands, a ligand already lets go of much of its hold on the metal, so its binding includes that, and its first barriers aren't those of the whole molecule. Whether a search finds such a form is partly chance, and can make similar precursors' binding differ by over 2 eV. The precursor's carbon has no sink in the model's main runs, so any that stays shuts the face, and limits the growth by assumption. A lack of deposition by the precursor alone, or a window's upper end, is therefore no sign that it's stable. In the other limit, if its carbon can also become graphite with no barrier, which may be too easy, the precursor alone first goes on depositing at 625 °C in rev-vdW-DF2. Only bare C atoms and chains become graphite, so any other fragments can jam the face, and delay that by over 100 K. Near or below the simulated amounts of Cu* and N*, DFT's layers rebuild the face or react, so their saturation is unsure, and a real face may go on reacting.", "rev-vdW-DF2": 898.0}, {"member": "[Cu(iPr-amd)]2", "note": "No temperature can be given in rev-vdW-DF2, r²SCAN+rVV10, optB88-vdW and RPBE. As the precursor lands, a ligand already lets go of much of its hold on the metal, so its binding includes that, and its first barriers aren't those of the whole molecule. Whether a search finds such a form is partly chance, and can make similar precursors' binding differ by over 2 eV. The precursor's carbon has no sink in the model's main runs, so any that stays shuts the face, and limits the growth by assumption. A lack of deposition by the precursor alone, or a window's upper end, is therefore no sign that it's stable. In the other limit, if its carbon can also become graphite with no barrier, which may be too easy, the precursor alone still stops up to 650 °C in rev-vdW-DF2. Other residues, or fragments that don't reach bare C, can still shut the face, so that is no sign of stability either. Near or below the simulated amounts of Cu* and N*, DFT's layers rebuild the face or react, so their saturation is unsure, and a real face may go on reacting."}]}, {"quantity": "the width of the film's window of self-limited growth up to 400 °C, in K (25 for each temperature in it)", "methods_and_checks": ["Our own mean-field simulations of thermal ALD on one face of the film, every 25 °C from 50 to 650 °C, with rate constants from plane-wave DFT: rev-vdW-DF2's structures and vibrations, and each functional's single points. Doses are 10 Pa of the precursor for 2 s and 100 Pa of each co-reactant for 10 s. optB88-vdW is close kin to rev-vdW-DF2, and RPBE has no dispersion, which can give a molecule a false barrier to landing. The model has only the film's own surface and buries free carbon only where a quantity says so, so it can miss the decomposition that ends a real window. It assumes that by-products never return, so that an uphill cycle can run, that a dose of Si or B limits itself, and that just one layer of a compound film can react in a cycle, and mixes freely. It also assumes that H and a co-reactant's own species don't crowd the precursor's, though in DFT's layers they do. Many windows rest on that, so a note gives rev-vdW-DF2's value with shared crowding where it differs. Each cycle has its own list of steps, whose choice can change a carbon-bearing precursor's growth hundreds of times, and decide whether there is any. A full layer can jam, since a step's products need their whole size in it, which can give a false lack of growth. Growth can be very sensitive to those sizes: making one residue 7% smaller cut one cycle's a hundredfold, and giving fragments that differ only in H their own sizes, in place of one, moved some onsets by over 200 K, in several functionals alike. Growth counts as the film's where it's near its composition, the precursor doesn't go on depositing with its residues, and no one foreign solid stays favoured, with over one atom a nm² of its foreign elements on the face, through all the doses (in unlimited growth, the precursor's) of the last cycle, or of most of the last ones where they swing. One usually is after some dose, so a real film may be impure. Growth doesn't count as self-limited where a longer dose of the precursor, or of a co-reactant with Al or Zn, was found to raise the deposit steeply, to several layers. All four functionals put every checked deposition from a halide, a carbonyl or RuO4 too far uphill, by about half of its enthalpy's mean size, so a lack of growth, or etching, may be false even where they agree. This model missed our pass mark against published processes (70% of each outcome right, and temperatures within 50 K, better than guessing their median and 75% in order). So did an earlier version, whose cases guided its changes. It ran at its own doses, on flat faces, and is fitted to no case, but wasn't built blind to any. Growth counted, self-limited or not, at any temperature that the paper tried, unless one foreign solid stayed favoured. The figures are rev-vdW-DF2's. Its new cases are too few for a pass. Of 6 processes that grew the metal, it grew it in 3, but all of those are just old cases with one more dose. In 6 that grew an oxide or a nitride, it grew no metal, but nothing else either. For 7 precursors, its temperatures of decomposition were a mean 219 K from the published ones (42% of the absolute temperature; +162 K with its sign), or 120 K (23%; +40 K) if their carbon can become graphite, against 85 K for guessing their median. Many of the published ones are only upper bounds, and one is disputed. On the old cases, which are no test of the changes, it grew the metal in 19 of the 24 that did (RPBE in 4, and rev-vdW-DF2 in 2 if every adsorbate crowds every other), and wrongly in 3 of the 11 that didn't. It was off by 78 K (16%; +58 K) in 18 lowest reported temperatures of growth, against 47 K for guessing, and by 267 K (50%; +255 K) in 8 of decomposition, or 126 K (24%; +37 K) with graphite, against 86 K. Temperatures outside 50 to 650 °C count as those ends, and without graphite 9 of the 15 precursors didn't decompose below 650 °C. Most of the processes that grew the metal burn the ligands of Ru, Rh or Ir, and none confirms the model's growth from a chloride, or of a silicide or an aluminide. The model also missed our pass mark on published processes for Co, Cu, Ni, Pt, W and four nitrides, with no silicide or aluminide among them. They were listed beforehand, but the model was then changed after runs on closely related cycles, and a few weren't calculated. In rev-vdW-DF2 it grew the metal in 13 of 15 that did (7 if every adsorbate crowds every other, and 4 in RPBE), though two of those were only a Cu precursor's own decomposition. The count stayed at 13 until more of nitrogen's steps were added, which made it 14, but that came after these results had been seen, so the gain is no test. It grew the metal in just 2 of 12 more that had been set aside as poorer tests. It grew a conducting nitride in 2 of 10 that did, and only from 450 °C. Of 28 that gave an oxide, another nitride or nothing, it wrongly grew the conductor in 11 (4 with that crowding), and nothing in 14. With O₂ or O₃ as the only co-reactant, all 12 processes of Co, Cu, Ni and W really gave oxides, but it gave the metal in 7. It was off by a mean 122 K (23% of the absolute temperature; +89 K with its sign) in 11 lowest reported temperatures of growth, most of all on the nitrides, against 79 K for guessing their median. In 11 temperatures of decomposition, many only bounds and none on Cu or Ni, it was off by 264 K (51%; +264 K), or 135 K (26%; +84 K) with graphite, against 66 K. Those figures count as 650 °C the 2 that didn't grow below that, and the 7 that didn't decompose (1 with graphite)."], "members": [{"member": "Cu(P(CH3)3)(acac)", "note": "As the precursor lands, a ligand already lets go of much of its hold on the metal, so its binding includes that, and its first barriers aren't those of the whole molecule. Whether a search finds such a form is partly chance, and can make similar precursors' binding differ by over 2 eV. The precursor's carbon has no sink in the model's main runs, so any that stays shuts the face, and limits the growth by assumption. A lack of deposition by the precursor alone, or a window's upper end, is therefore no sign that it's stable. In the other limit, if its carbon can also become graphite with no barrier, which may be too easy, the precursor alone still stops up to 650 °C in rev-vdW-DF2. Other residues, or fragments that don't reach bare C, can still shut the face, so that is no sign of stability either. At 225 °C in optB88-vdW the cycles don't settle, but swing, and their mean is given. Such swings need the model's uniform layer, and may not be real. Up to 400 °C the film is etched as CuI in only some functionals (350 to 400 °C in RPBE), so that may be their error. At 350 °C that gas's vapour pressure is about 1e-5 Pa in rev-vdW-DF2, 1e-9 Pa in r²SCAN+rVV10, 1e-6 Pa in optB88-vdW and 1e2 Pa in RPBE. Near or below the simulated amounts of Cu* and O*, DFT's layers rebuild the face or react, so their saturation is unsure, and a real face may go on reacting.", "rev-vdW-DF2": 0.0, "r²SCAN+rVV10": 0.0, "optB88-vdW": 0.0, "RPBE": 0.0}, {"member": "Cu(P(CH3)3)Cp", "note": "As the precursor lands, a ligand already lets go of much of its hold on the metal, so its binding includes that, and its first barriers aren't those of the whole molecule. Whether a search finds such a form is partly chance, and can make similar precursors' binding differ by over 2 eV. The precursor's carbon has no sink in the model's main runs, so any that stays shuts the face, and limits the growth by assumption. A lack of deposition by the precursor alone, or a window's upper end, is therefore no sign that it's stable. In the other limit, if its carbon can also become graphite with no barrier, which may be too easy, the precursor alone first goes on depositing at 325 °C in rev-vdW-DF2. Only bare C atoms and chains become graphite, so any other fragments can jam the face, and delay that by over 100 K. Up to 400 °C the film is etched as CuI in only some functionals (350 to 400 °C in RPBE), so that may be their error. At 350 °C that gas's vapour pressure is about 1e-5 Pa in rev-vdW-DF2, 1e-9 Pa in r²SCAN+rVV10, 1e-6 Pa in optB88-vdW and 1e2 Pa in RPBE. Near or below the simulated amounts of Cu* and I*, DFT's layers rebuild the face or react, so their saturation is unsure, and a real face may go on reacting.", "rev-vdW-DF2": 0.0, "r²SCAN+rVV10": 0.0, "optB88-vdW": 0.0, "RPBE": 0.0}, {"member": "Cu(acac)2", "note": "As the precursor lands, a ligand already lets go of much of its hold on the metal, so its binding includes that, and its first barriers aren't those of the whole molecule. Whether a search finds such a form is partly chance, and can make similar precursors' binding differ by over 2 eV. The precursor's carbon has no sink in the model's main runs, so any that stays shuts the face, and limits the growth by assumption. A lack of deposition by the precursor alone, or a window's upper end, is therefore no sign that it's stable. In the other limit, if its carbon can also become graphite with no barrier, which may be too easy, the precursor alone still stops up to 650 °C in rev-vdW-DF2. Other residues, or fragments that don't reach bare C, can still shut the face, so that is no sign of stability either. Up to 400 °C the film is etched as CuI in only some functionals (350 to 400 °C in RPBE), so that may be their error. At 350 °C that gas's vapour pressure is about 1e-5 Pa in rev-vdW-DF2, 1e-9 Pa in r²SCAN+rVV10, 1e-6 Pa in optB88-vdW and 1e2 Pa in RPBE. Near or below the simulated amounts of Cu* and O*, DFT's layers rebuild the face or react, so their saturation is unsure, and a real face may go on reacting.", "rev-vdW-DF2": 0.0, "r²SCAN+rVV10": 0.0, "optB88-vdW": 0.0, "RPBE": 0.0}, {"member": "Cu(dmap)2", "note": "As the precursor lands, a ligand already lets go of much of its hold on the metal, so its binding includes that, and its first barriers aren't those of the whole molecule. Whether a search finds such a form is partly chance, and can make similar precursors' binding differ by over 2 eV. The precursor's carbon has no sink in the model's main runs, so any that stays shuts the face, and limits the growth by assumption. A lack of deposition by the precursor alone, or a window's upper end, is therefore no sign that it's stable. In the other limit, if its carbon can also become graphite with no barrier, which may be too easy, the precursor alone still stops up to 650 °C in rev-vdW-DF2. Other residues, or fragments that don't reach bare C, can still shut the face, so that is no sign of stability either. Up to 400 °C the film is etched as CuI in only some functionals (350 to 400 °C in RPBE), so that may be their error. At 350 °C that gas's vapour pressure is about 1e-5 Pa in rev-vdW-DF2, 1e-9 Pa in r²SCAN+rVV10, 1e-6 Pa in optB88-vdW and 1e2 Pa in RPBE. Near or below the simulated amounts of Cu*, dmap*, I* and O*, DFT's layers rebuild the face or react, so their saturation is unsure, and a real face may go on reacting.", "rev-vdW-DF2": 0.0, "r²SCAN+rVV10": 0.0, "optB88-vdW": 0.0, "RPBE": 0.0}, {"member": "Cu(hfac)(cod)", "note": "As the precursor lands, a ligand already lets go of much of its hold on the metal, so its binding includes that, and its first barriers aren't those of the whole molecule. Whether a search finds such a form is partly chance, and can make similar precursors' binding differ by over 2 eV. The precursor's carbon has no sink in the model's main runs, so any that stays shuts the face, and limits the growth by assumption. A lack of deposition by the precursor alone, or a window's upper end, is therefore no sign that it's stable. In the other limit, if its carbon can also become graphite with no barrier, which may be too easy, the precursor alone still stops up to 650 °C in rev-vdW-DF2. Other residues, or fragments that don't reach bare C, can still shut the face, so that is no sign of stability either. Up to 400 °C the film is etched as CuI in only some functionals (350 to 400 °C in RPBE), so that may be their error. At 350 °C that gas's vapour pressure is about 1e-5 Pa in rev-vdW-DF2, 1e-9 Pa in r²SCAN+rVV10, 1e-6 Pa in optB88-vdW and 1e2 Pa in RPBE. Near or below the simulated amounts of Cu* and F*, DFT's layers rebuild the face or react, so their saturation is unsure, and a real face may go on reacting.", "rev-vdW-DF2": 0.0, "r²SCAN+rVV10": 0.0, "optB88-vdW": 0.0, "RPBE": 0.0}, {"member": "Cu(hfac)(vtms)", "note": "The precursor's carbon has no sink in the model's main runs, so any that stays shuts the face, and limits the growth by assumption. A lack of deposition by the precursor alone, or a window's upper end, is therefore no sign that it's stable. In the other limit, if its carbon can also become graphite with no barrier, which may be too easy, the precursor alone still stops up to 650 °C in rev-vdW-DF2. Other residues, or fragments that don't reach bare C, can still shut the face, so that is no sign of stability either. Up to 400 °C the film is etched as CuI in only some functionals (350 to 400 °C in RPBE), so that may be their error. At 350 °C that gas's vapour pressure is about 1e-5 Pa in rev-vdW-DF2, 1e-9 Pa in r²SCAN+rVV10, 1e-6 Pa in optB88-vdW and 1e2 Pa in RPBE. Near or below the simulated amounts of Cu* and F*, DFT's layers rebuild the face or react, so their saturation is unsure, and a real face may go on reacting.", "rev-vdW-DF2": 0.0, "r²SCAN+rVV10": 0.0, "optB88-vdW": 0.0, "RPBE": 0.0}, {"member": "Cu(hfac)2", "note": "As the precursor lands, a ligand already lets go of much of its hold on the metal, so its binding includes that, and its first barriers aren't those of the whole molecule. Whether a search finds such a form is partly chance, and can make similar precursors' binding differ by over 2 eV. The precursor's carbon has no sink in the model's main runs, so any that stays shuts the face, and limits the growth by assumption. A lack of deposition by the precursor alone, or a window's upper end, is therefore no sign that it's stable. In the other limit, if its carbon can also become graphite with no barrier, which may be too easy, the precursor alone still stops up to 650 °C in rev-vdW-DF2. Other residues, or fragments that don't reach bare C, can still shut the face, so that is no sign of stability either. Up to 400 °C the film is etched as CuI in only some functionals (350 to 400 °C in RPBE), so that may be their error. At 350 °C that gas's vapour pressure is about 1e-5 Pa in rev-vdW-DF2, 1e-9 Pa in r²SCAN+rVV10, 1e-6 Pa in optB88-vdW and 1e2 Pa in RPBE. Near or below the simulated amounts of Cu*, F* and O*, DFT's layers rebuild the face or react, so their saturation is unsure, and a real face may go on reacting.", "rev-vdW-DF2": 0.0, "r²SCAN+rVV10": 0.0, "optB88-vdW": 0.0, "RPBE": 0.0}, {"member": "[Cu(Me-amd)]2", "note": "Any metal from the precursor by itself grows at this compound face's rates, though it would soon cover the face, so such growth may be false. As the precursor lands, a ligand already lets go of much of its hold on the metal, so its binding includes that, and its first barriers aren't those of the whole molecule. Whether a search finds such a form is partly chance, and can make similar precursors' binding differ by over 2 eV. The precursor's carbon has no sink in the model's main runs, so any that stays shuts the face, and limits the growth by assumption. A lack of deposition by the precursor alone, or a window's upper end, is therefore no sign that it's stable. In the other limit, if its carbon can also become graphite with no barrier, which may be too easy, the precursor alone first goes on depositing at 625 °C in rev-vdW-DF2. Only bare C atoms and chains become graphite, so any other fragments can jam the face, and delay that by over 100 K. At 175 to 200 °C in optB88-vdW the cycles don't settle, but swing, and their mean is given. Such swings need the model's uniform layer, and may not be real. Up to 400 °C the film is etched as CuI in only some functionals (350 to 400 °C in RPBE), so that may be their error. At 350 °C that gas's vapour pressure is about 1e-5 Pa in rev-vdW-DF2, 1e-9 Pa in r²SCAN+rVV10, 1e-6 Pa in optB88-vdW and 1e2 Pa in RPBE. Near or below the simulated amounts of Cu*, I* and N*, DFT's layers rebuild the face or react, so their saturation is unsure, and a real face may go on reacting.", "rev-vdW-DF2": 0.0, "r²SCAN+rVV10": 0.0, "optB88-vdW": 0.0, "RPBE": 0.0}, {"member": "[Cu(iPr-amd)]2", "note": "As the precursor lands, a ligand already lets go of much of its hold on the metal, so its binding includes that, and its first barriers aren't those of the whole molecule. Whether a search finds such a form is partly chance, and can make similar precursors' binding differ by over 2 eV. The precursor's carbon has no sink in the model's main runs, so any that stays shuts the face, and limits the growth by assumption. A lack of deposition by the precursor alone, or a window's upper end, is therefore no sign that it's stable. In the other limit, if its carbon can also become graphite with no barrier, which may be too easy, the precursor alone still stops up to 650 °C in rev-vdW-DF2. Other residues, or fragments that don't reach bare C, can still shut the face, so that is no sign of stability either. Up to 400 °C the film is etched as CuI in only some functionals (350 to 400 °C in RPBE), so that may be their error. At 350 °C that gas's vapour pressure is about 1e-5 Pa in rev-vdW-DF2, 1e-9 Pa in r²SCAN+rVV10, 1e-6 Pa in optB88-vdW and 1e2 Pa in RPBE. Near or below the simulated amounts of Cu* and N*, DFT's layers rebuild the face or react, so their saturation is unsure, and a real face may go on reacting.", "rev-vdW-DF2": 0.0, "r²SCAN+rVV10": 0.0, "optB88-vdW": 0.0, "RPBE": 0.0}, {"member": "[CuCl]3", "note": "For this halide the functionals may err downhill. rev-vdW-DF2's enthalpy of 1/4 [CuCl]4(g) → Cu(s) + 1/2 Cl2(g) at 25 °C is 0.72 eV, 28% under ωB97M-V's 1.00 (which uses the metal's measured sublimation), and optB88-vdW's is near it. So their growth, above all by the precursor alone, may be false or begin too cold. Any metal from the precursor by itself grows at this compound face's rates, though it would soon cover the face, so such growth may be false. In rev-vdW-DF2 CuCl's dose is over 10,000 times its vapour pressure at 50 °C, so it would probably just condense there. The model doesn't let it, so any growth there may be false. At 375 to 400 °C in RPBE the cycles don't settle, but swing, and their mean is given. Such swings need the model's uniform layer, and may not be real. Up to 400 °C the film is etched as CuI in only some functionals (400 °C in RPBE), so that may be their error. At 400 °C that gas's vapour pressure is about 1e-4 Pa in rev-vdW-DF2, 1e-7 Pa in r²SCAN+rVV10, 1e-4 Pa in optB88-vdW and 1e2 Pa in RPBE. Near or below the simulated amounts of Cu*, Cl* and I*, DFT's layers rebuild the face or react, so their saturation is unsure, and a real face may go on reacting.", "rev-vdW-DF2": 0.0, "r²SCAN+rVV10": 0.0, "optB88-vdW": 0.0, "RPBE": 0.0}, {"member": "[CuI]3", "note": "For this halide the functionals may err downhill. rev-vdW-DF2's enthalpy of 1/4 [CuI]4(g) → Cu(s) + 1/2 I2(g) at 25 °C is 0.16 eV, 62% under ωB97M-V's 0.42 (which uses the metal's measured sublimation), and optB88-vdW's is near it. So their growth, above all by the precursor alone, may be false or begin too cold. Any metal from the precursor by itself grows at this compound face's rates, though it would soon cover the face, so such growth may be false. In rev-vdW-DF2 CuI's dose is over 10,000 times its vapour pressure at 50 to 175 °C, so it would probably just condense there. The model doesn't let it, so any growth there may be false. Near or below the simulated amounts of Cu* and I*, DFT's layers rebuild the face or react, so their saturation is unsure, and a real face may go on reacting.", "rev-vdW-DF2": 0.0, "r²SCAN+rVV10": 0.0, "optB88-vdW": 0.0, "RPBE": 0.0}], "agreement": {"margin": 25.0, "all methods but RPBE": {"on_each_member's_sign": {"agree": 0, "disagree": 0, "too_close_to_tell": 11}, "on_each_pair's_order": {"agree": 0, "disagree": 0, "too_close_to_tell": 55}}, "all methods": {"on_each_member's_sign": {"agree": 0, "disagree": 0, "too_close_to_tell": 11}, "on_each_pair's_order": {"agree": 0, "disagree": 0, "too_close_to_tell": 55}}, "r²SCAN+rVV10 against rev-vdW-DF2": {"on_each_member's_sign": {"agree": 0, "disagree": 0, "too_close_to_tell": 11}, "on_each_pair's_order": {"agree": 0, "disagree": 0, "too_close_to_tell": 55}, "mean_difference": 0.0, "mean_absolute_difference_as_percent_of_the_mean_size": null, "mean_absolute_difference_in_changes_between_members_as_percent_of_their_mean_size": null}, "optB88-vdW against rev-vdW-DF2": {"on_each_member's_sign": {"agree": 0, "disagree": 0, "too_close_to_tell": 11}, "on_each_pair's_order": {"agree": 0, "disagree": 0, "too_close_to_tell": 55}, "mean_difference": 0.0, "mean_absolute_difference_as_percent_of_the_mean_size": null, "mean_absolute_difference_in_changes_between_members_as_percent_of_their_mean_size": null}, "RPBE against rev-vdW-DF2": {"on_each_member's_sign": {"agree": 0, "disagree": 0, "too_close_to_tell": 11}, "on_each_pair's_order": {"agree": 0, "disagree": 0, "too_close_to_tell": 55}, "mean_difference": 0.0, "mean_absolute_difference_as_percent_of_the_mean_size": null, "mean_absolute_difference_in_changes_between_members_as_percent_of_their_mean_size": null}}}]}